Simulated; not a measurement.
{"series": "Ordered monolayers: R = 1H,1H,2H,2H-perfluorohexyl; bare Al(111); 3.63 molecules per nm²", "what_changes": "the head", "about": "These values are gathered from the members' own records, and the series may have further members that aren't given here. A pair of members is compared in the methods that have both. The methods disagree on it if two put it in opposite orders, each by more than any stated margin, and it's otherwise too close to tell if one is within that margin. Signs are counted likewise. A percentage is null where the mean size is within the margin. Agreement between methods doesn't show that they're right.", "quantities": [{"quantity": "the energy of the equation, per molecule, in eV", "methods_and_checks": ["Plane-wave PAW DFT in VASP 6.6.1, at 0 K with no vibrations. rev-vdW-DF2 relaxed the structures, and r²SCAN+rVV10, optB88-vdW and BEEF-vdW are single points on those. This slab is thin: in single points with six more planes, three layers bound 0.05 to 0.14 eV (3 to 4%) more weakly, and their changes of work function were up to 0.1 eV (8%) more negative. These calculations missed our marks against measured monolayers, as their changes of work function are off by 69 to 87%, mostly too negative, and their energies are unchecked. A second, harder search of 55 random layers found a packing over 0.1 eV lower for 3 of them, by up to 0.3 eV (16%). It moved their changes of work function, which depend strongly on the packing, by about 0.14 eV (12%) on average, and by up to 1.6 eV."], "members": [{"member": "R–COOH → RCOO* + ½ H₂", "rev-vdW-DF2": -2.22, "r²SCAN+rVV10": -2.36, "optB88-vdW": -2.65, "BEEF-vdW": -2.19}, {"member": "R–PO(OH)₂ → RPO₃H* + ½ H₂", "rev-vdW-DF2": -2.93, "r²SCAN+rVV10": -3.05, "optB88-vdW": -3.39, "BEEF-vdW": -2.76}, {"member": "R–SH → RS* + ½ H₂", "rev-vdW-DF2": -1.65, "r²SCAN+rVV10": -1.75, "optB88-vdW": -1.97, "BEEF-vdW": -1.55}], "agreement": {"margin": 0.1, "all methods": {"on_each_member's_sign": {"agree": 3, "disagree": 0}, "on_each_pair's_order": {"agree": 3, "disagree": 0}}, "r²SCAN+rVV10 against rev-vdW-DF2": {"on_each_member's_sign": {"agree": 3, "disagree": 0}, "on_each_pair's_order": {"agree": 3, "disagree": 0}, "mean_difference": -0.12, "mean_absolute_difference_as_percent_of_the_mean_size": 5.3, "mean_absolute_difference_in_changes_between_members_as_percent_of_their_mean_size": 3.1}, "optB88-vdW against rev-vdW-DF2": {"on_each_member's_sign": {"agree": 3, "disagree": 0}, "on_each_pair's_order": {"agree": 3, "disagree": 0}, "mean_difference": -0.403, "mean_absolute_difference_as_percent_of_the_mean_size": 17.8, "mean_absolute_difference_in_changes_between_members_as_percent_of_their_mean_size": 10.9}, "BEEF-vdW against rev-vdW-DF2": {"on_each_member's_sign": {"agree": 3, "disagree": 0}, "on_each_pair's_order": {"agree": 3, "disagree": 0}, "mean_difference": 0.1, "mean_absolute_difference_as_percent_of_the_mean_size": 4.4, "mean_absolute_difference_in_changes_between_members_as_percent_of_their_mean_size": 10.9}}}, {"quantity": "the change of work function, in eV", "methods_and_checks": ["Plane-wave PAW DFT in VASP 6.6.1, at 0 K with no vibrations. rev-vdW-DF2 relaxed the structures, and r²SCAN+rVV10, optB88-vdW and BEEF-vdW are single points on those. This slab is thin: in single points with six more planes, three layers bound 0.05 to 0.14 eV (3 to 4%) more weakly, and their changes of work function were up to 0.1 eV (8%) more negative. These calculations missed our marks against measured monolayers, as their changes of work function are off by 69 to 87%, mostly too negative, and their energies are unchecked. A second, harder search of 55 random layers found a packing over 0.1 eV lower for 3 of them, by up to 0.3 eV (16%). It moved their changes of work function, which depend strongly on the packing, by about 0.14 eV (12%) on average, and by up to 1.6 eV."], "members": [{"member": "R–COOH → RCOO* + ½ H₂", "rev-vdW-DF2": 0.29, "r²SCAN+rVV10": 0.18, "optB88-vdW": 0.34, "BEEF-vdW": 0.39}, {"member": "R–PO(OH)₂ → RPO₃H* + ½ H₂", "rev-vdW-DF2": -0.05, "r²SCAN+rVV10": -0.15, "optB88-vdW": -0.02, "BEEF-vdW": 0.03}, {"member": "R–SH → RS* + ½ H₂", "rev-vdW-DF2": 0.81, "r²SCAN+rVV10": 0.76, "optB88-vdW": 0.87, "BEEF-vdW": 0.9}], "agreement": {"margin": 0.3, "all methods": {"on_each_member's_sign": {"agree": 1, "disagree": 0, "too_close_to_tell": 2}, "on_each_pair's_order": {"agree": 3, "disagree": 0}}, "r²SCAN+rVV10 against rev-vdW-DF2": {"on_each_member's_sign": {"agree": 1, "disagree": 0, "too_close_to_tell": 2}, "on_each_pair's_order": {"agree": 3, "disagree": 0}, "mean_difference": -0.0867, "mean_absolute_difference_as_percent_of_the_mean_size": 22.6, "mean_absolute_difference_in_changes_between_members_as_percent_of_their_mean_size": 7.0}, "optB88-vdW against rev-vdW-DF2": {"on_each_member's_sign": {"agree": 1, "disagree": 0, "too_close_to_tell": 2}, "on_each_pair's_order": {"agree": 3, "disagree": 0}, "mean_difference": 0.0467, "mean_absolute_difference_as_percent_of_the_mean_size": 12.2, "mean_absolute_difference_in_changes_between_members_as_percent_of_their_mean_size": 3.5}, "BEEF-vdW against rev-vdW-DF2": {"on_each_member's_sign": {"agree": 1, "disagree": 0, "too_close_to_tell": 2}, "on_each_pair's_order": {"agree": 3, "disagree": 0}, "mean_difference": 0.09, "mean_absolute_difference_as_percent_of_the_mean_size": 23.5, "mean_absolute_difference_in_changes_between_members_as_percent_of_their_mean_size": 2.3}}}]}